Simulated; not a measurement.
{"material": "P4₂/mnm SnO₂(110) on P6₃mc CdSe(10-10)", "family": "junctions of semiconductors and insulators", "design": {"substrate": "CdSe", "film": "SnO2", "fit": 1}, "method": "One abrupt interface between two stoichiometric slabs in vacuum, at 0 K, with the film strained to the substrate. Indices are on the axes of each space group's standard setting. Each crystal was relaxed beforehand in r²SCAN+rVV10 in VASP. The learned potential PET-MAD ranked its faces and endings, and with D3 chose the arrangement, and but for magnetic metals and some other magnets set the film's thinning and inner displacements and each slab's far face, which DFT holds as they are. r²SCAN+rVV10 in our DFT code (PAW, 480 eV, dipole correction) relaxed up to 6 Å on each side of the interface, and the same atoms of each slab alone, for up to three pairs of endings. The values are those of the pair with the highest work of separation less the cost of its two cuts, which is the potential's less what the bare slabs gain in DFT. Band edges are those of the unstrained bulk crystals in HSE06, plus any spin–orbit shift from r²SCAN in VASP, lined up by the atoms' potentials in each slab's middle, and followed to the interface along any field there.", "check_against_measurements": {"summary": "The valence offsets were compared with published measurements on 103 pairs, whatever face was measured, and the conduction offsets on 40, many of them derived from measured gaps. They were 0.91 and 0.93 eV off (root mean square). Half of the valence offsets were within 0.38 eV, but 19 missed by over 1 eV, and the worst by 3.9 eV. Sorted afterwards, those with a face that is said to be made neutral by a partly filled plane, or with a warning of a field, did no better than predicting no change, and those with a gap of over 6 eV were about 1.2 eV off. The work and the dipole are unchecked. About a fifth of the library was added after this comparison: most of its magnets, ordered alloys and semimetals, every crystal of over 24 atoms, and those with Pr, Nd or a noble gas.", "properties": {"valence offset": {"bar": "missed, with a mean error in a change of 0.92 eV, against a bar of 0.35 and 1.76 for predicting no change", "least_change_taken_as_resolved": "0.95 eV"}, "conduction offset": {"bar": "missed, with a mean error in a change of 0.70 eV, against a bar of 0.35 and 1.42 for predicting no change", "least_change_taken_as_resolved": "0.95 eV"}}}, "warnings": ["Nothing tests how far the two crystals would react in time, or whether this interface could be grown. Other faces, endings or oxygen contents can give very different values."], "substrate": {"formula": "CdSe", "space_group": "P6_3mc", "lattice_lengths_A": [4.328, 4.328, 7.049], "face": "(10-10)", "cells_in_the_ending": 1, "outer_planes_before_relaxing": "CdSe, CdSe at 1.2 Å", "on_the_relaxed_bare_face": "each element's outermost atom lies at a depth of 0.0 Å for Se and 0.8 Å for Cd", "hse06_gap_eV": 1.46, "r2scan_rvv10_gap_without_spin_orbit_coupling_eV": 1.08, "spin_orbit_coupling_included": true, "bare_ionisation_energy_eV": 6.23, "bare_electron_affinity_eV": 4.77}, "film": {"formula": "SnO2", "space_group": "P4_2/mnm", "lattice_lengths_A": [4.752, 4.752, 3.205], "face": "(110)", "cells_in_the_ending": 1, "outer_planes_before_relaxing": "O, Sn₂O₂ at 1.3 Å, O at 2.6 Å", "on_the_relaxed_bare_face": "each element's outermost atom lies at a depth of 0.0 Å for O and 1.2 Å for Sn", "note": "The lattice lengths are the unstrained crystal's, and the bare levels the strained film's.", "hse06_gap_eV": 2.85, "r2scan_rvv10_gap_without_spin_orbit_coupling_eV": 1.75, "spin_orbit_coupling_included": true, "bare_ionisation_energy_eV": 8.94, "bare_electron_affinity_eV": 6.09}, "fit": "4 cells of SnO₂(110) on 3 of CdSe(10-10), with [1-10] along [0001], in 91.5 Å² and 216 atoms; the film is strained by +4.9% and +1.3% in the plane and −0.5% along its normal", "values": {"valence_offset_eV": -1.93, "conduction_offset_eV": -0.54, "work_of_separation_J_per_m2": 1.1, "shortest_distance_across_A": 2.18, "interface_dipole_eV": 0.78, "alignment": "staggered (type II), with the lower conduction edge in SnO₂ and the higher valence edge in CdSe"}, "standard_errors": {}, "definitions": {"valence_offset_eV": "The film's valence edge less the substrate's.", "conduction_offset_eV": "The film's conduction edge less the substrate's.", "work_of_separation_J_per_m2": "The energy to part the interface into two relaxed slabs, with the film still strained.", "shortest_distance_across_A": "The shortest distance between an atom of the substrate and one of the film.", "interface_dipole_eV": "How far joining raises the film's levels against the substrate's, from where a common vacuum level puts them."}, "search": ["the learned potential PET-MAD, with D3's dispersion, relaxed 32 placings, and has a work of separation of 1.01 J/m² for this one", "CdSe ends, before relaxing and in one cell of its face, in CdSe, CdSe at 1.2 Å", "SnO₂ ends, before relaxing and in one cell of its face, in O, Sn₂O₂ at 1.3 Å, O at 2.6 Å"], "other_endings": [], "bonding": "shortest distance across 2.18 Å (O–Cd, the film's atom first); contacts within 1.17 times their covalent radii and 0.7 Å of both atoms' shortest: O–Cd 3.3 per nm² at 2.18–2.23 Å, Sn–Se 3.3 per nm² at 2.74–2.88 Å", "structure": {"cell_A": [[0.0, 7.049, 0.0], [-12.985, 0.0, 0.0], [0.0, 0.0, 56.0]], "symbols": "Cd Se Cd Se Cd Se Cd Se Cd Se Cd Se Cd Se Cd Se Cd Se Cd Se Cd Se Cd Se Cd Se Cd Se Cd Se Cd Se Cd Se Cd Se Cd Se Cd Se Cd Se Cd Se Cd Se Cd Se Cd Se Cd Se Cd Se Cd Se Cd Se Cd Se Cd Se Cd Se Cd Se Cd Se Cd Se Cd Se O Sn Sn O O O O Sn Sn O O O O Sn Sn O O O O Sn Sn O O O O Sn Sn O O O O Sn Sn O O O O Sn Sn O O O O Sn Sn O O O O Sn Sn O O O O Sn Sn O O O O Sn Sn O O O O Sn Sn O O O O Sn Sn O O O O Sn Sn O O O O Sn Sn O O O O Sn Sn O O O O Sn Sn O O O O Sn Sn O O O O Sn Sn O O O O Sn Sn O O O O Sn Sn O O O O Sn Sn O O O O Sn Sn O O O O Sn Sn O O O", "substrate_atoms": 72, "positions_from_the_learned_potential_A": [[-6.49, 6.54, 8.25], [-6.49, 4.15, 7.41], [-8.66, 3.52, 8.76], [-8.66, 0.8, 8.88], [-4.33, 7.0, 11.4], [-4.33, 4.35, 11.32], [-6.49, 3.52, 12.59], [-6.49, 0.87, 12.59], [-6.49, 7.05, 15.09], [-6.49, 4.39, 15.09], [-8.66, 3.52, 16.34], [-8.66, 0.87, 16.34], [-4.33, 7.05, 18.84], [-4.33, 4.39, 18.84], [-6.49, 3.52, 20.09], [-6.49, 0.87, 20.09], [-6.49, 7.05, 22.59], [-6.49, 4.39, 22.59], [-8.66, 3.46, 23.82], [-8.66, 0.8, 24.0], [-4.3, 7.01, 26.39], [-4.3, 4.4, 26.15], [-6.43, 3.5, 27.43], [-6.34, 0.87, 27.77], [-2.16, 6.54, 8.25], [-2.16, 4.15, 7.41], [-4.33, 3.52, 8.76], [-4.33, 0.8, 8.88], [-12.98, 7.0, 11.4], [-0.0, 4.35, 11.32], [-2.16, 3.52, 12.59], [-2.16, 0.87, 12.59], [-2.16, 7.05, 15.09], [-2.16, 4.39, 15.09], [-4.33, 3.52, 16.34], [-4.33, 0.87, 16.34], [-0.0, 7.05, 18.84], [-0.0, 4.39, 18.84], [-2.16, 3.52, 20.09], [-2.16, 0.87, 20.09], [-2.16, 7.05, 22.59], [-2.16, 4.39, 22.59], [-4.33, 3.45, 23.73], [-4.32, 0.83, 23.86], [-0.03, 7.01, 26.39], [-0.02, 4.4, 26.15], [-2.16, 3.43, 27.29], [-2.17, 0.84, 27.71], [-10.82, 6.54, 8.25], [-10.82, 4.15, 7.41], [-12.99, 3.52, 8.76], [-12.98, 0.8, 8.88], [-8.66, 7.0, 11.4], [-8.66, 4.35, 11.32], [-10.82, 3.52, 12.59], [-10.82, 0.87, 12.59], [-10.82, 7.05, 15.09], [-10.82, 4.39, 15.09], [-12.99, 3.52, 16.34], [-12.99, 0.87, 16.34], [-8.66, 7.05, 18.84], [-8.66, 4.39, 18.84], [-10.82, 3.52, 20.09], [-10.82, 0.87, 20.09], [-10.82, 7.05, 22.59], [-10.82, 4.39, 22.59], [-12.99, 3.45, 23.74], [-0.01, 0.83, 23.86], [-8.66, 7.0, 26.63], [-8.66, 4.37, 26.28], [-10.88, 3.51, 27.44], [-10.98, 0.88, 27.77], [-2.19, 0.83, 48.59], [-2.18, 4.35, 47.2], [-3.81, 0.83, 47.43], [-3.81, 3.06, 47.44], [-3.81, 5.64, 47.44], [-2.18, 0.83, 46.01], [-2.18, 4.35, 45.2], [-2.18, 0.83, 43.97], [-3.81, 4.35, 43.9], [-3.81, 6.5, 43.93], [-3.81, 2.2, 43.93], [-2.18, 4.35, 42.65], [-2.18, 0.83, 41.88], [-2.18, 4.35, 40.59], [-3.81, 0.83, 40.59], [-3.81, 2.99, 40.6], [-3.81, 5.72, 40.59], [-2.18, 0.83, 39.31], [-2.18, 4.36, 38.54], [-2.18, 0.83, 37.25], [-3.81, 4.35, 37.25], [-3.81, 6.52, 37.25], [-3.81, 2.19, 37.25], [-2.18, 4.35, 35.96], [-2.18, 0.83, 35.19], [-2.18, 4.35, 33.89], [-3.8, 0.83, 33.9], [-3.8, 2.99, 33.89], [-3.8, 5.72, 33.89], [-2.18, 0.82, 32.56], [-2.18, 4.35, 31.81], [-2.18, 0.8, 30.48], [-3.83, 4.34, 30.49], [-3.85, 6.53, 30.44], [-3.84, 2.15, 30.42], [-2.18, 4.36, 29.26], [-5.43, 0.83, 48.59], [-5.43, 4.35, 47.2], [-7.05, 0.83, 47.43], [-7.05, 3.06, 47.44], [-7.05, 5.64, 47.44], [-5.43, 0.83, 46.01], [-5.43, 4.35, 45.2], [-5.43, 0.83, 43.97], [-7.05, 4.35, 43.9], [-7.05, 6.5, 43.93], [-7.05, 2.2, 43.93], [-5.43, 4.35, 42.65], [-5.43, 0.83, 41.88], [-5.43, 4.35, 40.59], [-7.05, 0.83, 40.59], [-7.05, 2.99, 40.6], [-7.05, 5.72, 40.59], [-5.43, 0.83, 39.31], [-5.43, 4.36, 38.54], [-5.43, 0.83, 37.25], [-7.05, 4.35, 37.25], [-7.05, 6.52, 37.25], [-7.05, 2.19, 37.25], [-5.43, 4.35, 35.96], [-5.43, 0.83, 35.19], [-5.43, 4.35, 33.91], [-7.03, 0.83, 33.95], [-7.04, 2.99, 33.92], [-7.04, 5.72, 33.92], [-5.43, 0.83, 32.6], [-5.43, 4.36, 31.85], [-5.47, 0.82, 30.53], [-7.09, 4.37, 30.59], [-7.11, 6.54, 30.59], [-7.1, 2.16, 30.58], [-5.53, 4.33, 29.29], [-8.68, 0.83, 48.59], [-8.68, 4.35, 47.2], [-10.3, 0.83, 47.43], [-10.3, 3.06, 47.44], [-10.3, 5.64, 47.44], [-8.68, 0.83, 46.01], [-8.68, 4.35, 45.2], [-8.68, 0.83, 43.97], [-10.3, 4.35, 43.9], [-10.3, 6.5, 43.93], [-10.3, 2.2, 43.93], [-8.68, 4.35, 42.65], [-8.68, 0.83, 41.88], [-8.68, 4.35, 40.59], [-10.3, 0.83, 40.59], [-10.3, 2.99, 40.6], [-10.3, 5.72, 40.59], [-8.68, 0.83, 39.31], [-8.68, 4.36, 38.54], [-8.68, 0.83, 37.25], [-10.3, 4.35, 37.25], [-10.3, 6.52, 37.25], [-10.3, 2.19, 37.25], [-8.68, 4.35, 35.96], [-8.68, 0.83, 35.19], [-8.68, 4.35, 33.94], [-10.32, 0.83, 33.95], [-10.31, 2.99, 33.92], [-10.31, 5.72, 33.92], [-8.68, 0.83, 32.71], [-8.67, 4.36, 31.93], [-8.68, 0.84, 30.74], [-10.26, 4.37, 30.6], [-10.24, 6.55, 30.6], [-10.25, 2.16, 30.59], [-8.68, 4.33, 29.34], [-11.92, 0.83, 48.59], [-11.92, 4.35, 47.2], [-0.56, 0.83, 47.43], [-0.56, 3.06, 47.44], [-0.56, 5.64, 47.44], [-11.92, 0.83, 46.01], [-11.92, 4.35, 45.2], [-11.92, 0.83, 43.97], [-0.56, 4.35, 43.9], [-0.56, 6.5, 43.93], [-0.56, 2.2, 43.93], [-11.92, 4.35, 42.65], [-11.92, 0.83, 41.88], [-11.92, 4.35, 40.59], [-0.56, 0.83, 40.59], [-0.56, 2.99, 40.6], [-0.56, 5.72, 40.59], [-11.92, 0.83, 39.31], [-11.92, 4.36, 38.54], [-11.92, 0.83, 37.25], [-0.56, 4.35, 37.25], [-0.56, 6.52, 37.25], [-0.56, 2.19, 37.25], [-11.92, 4.35, 35.96], [-11.92, 0.83, 35.19], [-11.93, 4.35, 33.91], [-0.57, 0.83, 33.9], [-0.56, 2.99, 33.89], [-0.57, 5.72, 33.89], [-11.92, 0.83, 32.6], [-11.92, 4.36, 31.85], [-11.88, 0.82, 30.54], [-0.53, 4.34, 30.49], [-0.51, 6.53, 30.44], [-0.52, 2.15, 30.42], [-11.82, 4.33, 29.29]], "relaxed_positions_A": [[-6.49, 6.54, 8.25], [-6.49, 4.15, 7.41], [-8.66, 3.52, 8.76], [-8.66, 0.8, 8.88], [-4.33, 7.0, 11.4], [-4.33, 4.35, 11.32], [-6.49, 3.52, 12.59], [-6.49, 0.87, 12.59], [-6.49, 7.05, 15.09], [-6.49, 4.39, 15.09], [-8.66, 3.52, 16.34], [-8.66, 0.87, 16.34], [-4.33, 7.05, 18.84], [-4.33, 4.39, 18.84], [-6.49, 3.52, 20.09], [-6.49, 0.87, 20.09], [-6.49, 7.05, 22.59], [-6.49, 4.39, 22.59], [-8.66, 3.46, 23.81], [-8.66, 0.81, 24.0], [-4.3, 7.01, 26.39], [-4.31, 4.4, 26.15], [-6.43, 3.5, 27.43], [-6.34, 0.86, 27.79], [-2.16, 6.54, 8.25], [-2.16, 4.15, 7.41], [-4.33, 3.52, 8.76], [-4.33, 0.8, 8.88], [-12.98, 7.0, 11.4], [-0.0, 4.35, 11.32], [-2.16, 3.52, 12.59], [-2.16, 0.87, 12.59], [-2.16, 7.05, 15.09], [-2.16, 4.39, 15.09], [-4.33, 3.52, 16.34], [-4.33, 0.87, 16.34], [0.0, 7.05, 18.84], [0.0, 4.39, 18.84], [-2.16, 3.52, 20.09], [-2.16, 0.87, 20.09], [-2.16, 7.05, 22.59], [-2.16, 4.39, 22.59], [-4.33, 3.45, 23.73], [-4.32, 0.83, 23.87], [-0.03, 7.01, 26.4], [-0.02, 4.4, 26.16], [-2.17, 3.43, 27.29], [-2.17, 0.83, 27.73], [-10.82, 6.54, 8.25], [-10.82, 4.15, 7.41], [-12.99, 3.52, 8.76], [-12.98, 0.8, 8.88], [-8.66, 7.0, 11.4], [-8.66, 4.35, 11.32], [-10.82, 3.52, 12.59], [-10.82, 0.87, 12.59], [-10.82, 7.05, 15.09], [-10.82, 4.39, 15.09], [-12.99, 3.52, 16.34], [-12.99, 0.87, 16.34], [-8.66, 7.05, 18.84], [-8.66, 4.39, 18.84], [-10.82, 3.52, 20.09], [-10.82, 0.87, 20.09], [-10.82, 7.05, 22.59], [-10.82, 4.39, 22.59], [-12.99, 3.46, 23.73], [-0.01, 0.83, 23.87], [-8.66, 7.0, 26.61], [-8.66, 4.37, 26.28], [-10.88, 3.5, 27.44], [-10.98, 0.87, 27.79], [-2.18, 0.83, 48.58], [-2.18, 4.35, 47.2], [-3.81, 0.83, 47.43], [-3.81, 3.06, 47.43], [-3.81, 5.64, 47.43], [-2.18, 0.83, 46.01], [-2.18, 4.35, 45.19], [-2.18, 0.83, 43.96], [-3.81, 4.35, 43.89], [-3.81, 6.5, 43.92], [-3.81, 2.2, 43.92], [-2.18, 4.35, 42.64], [-2.18, 0.83, 41.87], [-2.18, 4.35, 40.59], [-3.81, 0.83, 40.59], [-3.81, 2.99, 40.59], [-3.81, 5.72, 40.59], [-2.18, 0.83, 39.3], [-2.18, 4.35, 38.53], [-2.18, 0.83, 37.24], [-3.81, 4.35, 37.24], [-3.81, 6.52, 37.25], [-3.81, 2.19, 37.24], [-2.18, 4.35, 35.96], [-2.18, 0.83, 35.19], [-2.18, 4.35, 33.88], [-3.8, 0.83, 33.88], [-3.8, 2.99, 33.89], [-3.8, 5.72, 33.9], [-2.18, 0.82, 32.55], [-2.18, 4.35, 31.81], [-2.18, 0.8, 30.47], [-3.83, 4.34, 30.49], [-3.85, 6.52, 30.44], [-3.84, 2.15, 30.42], [-2.18, 4.35, 29.26], [-5.43, 0.83, 48.58], [-5.43, 4.35, 47.2], [-7.05, 0.83, 47.43], [-7.05, 3.06, 47.43], [-7.05, 5.64, 47.43], [-5.43, 0.83, 46.01], [-5.43, 4.35, 45.19], [-5.43, 0.83, 43.96], [-7.05, 4.35, 43.89], [-7.05, 6.5, 43.92], [-7.05, 2.2, 43.92], [-5.43, 4.35, 42.64], [-5.43, 0.83, 41.87], [-5.43, 4.35, 40.59], [-7.05, 0.83, 40.59], [-7.05, 2.99, 40.59], [-7.05, 5.72, 40.59], [-5.43, 0.83, 39.3], [-5.43, 4.35, 38.53], [-5.43, 0.83, 37.24], [-7.05, 4.35, 37.24], [-7.05, 6.52, 37.25], [-7.05, 2.19, 37.24], [-5.43, 4.35, 35.96], [-5.43, 0.83, 35.19], [-5.42, 4.35, 33.9], [-7.03, 0.83, 33.94], [-7.04, 2.99, 33.92], [-7.04, 5.72, 33.92], [-5.43, 0.83, 32.59], [-5.42, 4.36, 31.85], [-5.47, 0.82, 30.53], [-7.09, 4.38, 30.59], [-7.11, 6.54, 30.6], [-7.1, 2.17, 30.59], [-5.53, 4.33, 29.29], [-8.68, 0.83, 48.58], [-8.68, 4.35, 47.2], [-10.3, 0.83, 47.43], [-10.3, 3.06, 47.43], [-10.3, 5.64, 47.43], [-8.67, 0.83, 46.01], [-8.67, 4.35, 45.19], [-8.68, 0.83, 43.96], [-10.3, 4.35, 43.89], [-10.3, 6.5, 43.92], [-10.3, 2.2, 43.92], [-8.67, 4.35, 42.64], [-8.67, 0.83, 41.87], [-8.67, 4.35, 40.59], [-10.3, 0.83, 40.59], [-10.3, 2.99, 40.59], [-10.3, 5.72, 40.59], [-8.67, 0.83, 39.3], [-8.67, 4.35, 38.53], [-8.67, 0.83, 37.24], [-10.3, 4.35, 37.24], [-10.3, 6.52, 37.25], [-10.3, 2.19, 37.24], [-8.67, 4.35, 35.96], [-8.67, 0.83, 35.19], [-8.67, 4.36, 33.94], [-10.31, 0.83, 33.94], [-10.31, 2.99, 33.92], [-10.31, 5.72, 33.92], [-8.67, 0.84, 32.7], [-8.67, 4.36, 31.93], [-8.67, 0.84, 30.72], [-10.26, 4.38, 30.6], [-10.24, 6.54, 30.61], [-10.25, 2.17, 30.59], [-8.68, 4.33, 29.34], [-11.92, 0.83, 48.58], [-11.92, 4.35, 47.2], [-0.56, 0.83, 47.43], [-0.56, 3.06, 47.43], [-0.56, 5.64, 47.43], [-11.92, 0.83, 46.01], [-11.92, 4.35, 45.19], [-11.92, 0.83, 43.96], [-0.56, 4.35, 43.89], [-0.56, 6.5, 43.92], [-0.56, 2.2, 43.92], [-11.92, 4.35, 42.64], [-11.92, 0.83, 41.87], [-11.92, 4.35, 40.59], [-0.56, 0.83, 40.59], [-0.56, 2.99, 40.59], [-0.56, 5.72, 40.59], [-11.92, 0.83, 39.3], [-11.92, 4.35, 38.53], [-11.92, 0.83, 37.24], [-0.56, 4.35, 37.24], [-0.56, 6.52, 37.25], [-0.56, 2.19, 37.24], [-11.92, 4.35, 35.96], [-11.92, 0.83, 35.19], [-11.92, 4.35, 33.9], [-0.57, 0.83, 33.88], [-0.56, 2.99, 33.89], [-0.56, 5.72, 33.9], [-11.92, 0.83, 32.59], [-11.93, 4.36, 31.86], [-11.88, 0.82, 30.53], [-0.53, 4.34, 30.49], [-0.51, 6.52, 30.44], [-0.52, 2.15, 30.42], [-11.82, 4.33, 29.29]], "largest_force_eV_per_A": 0.056}, "run_times": ["structure search with the learned potential PET-MAD and D3 (216 atoms): 883 s on 16 vCPUs (AMD EPYC).", "r²SCAN+rVV10 potentials and edges of a bulk crystal in our DFT code, 2 runs (4 to 6 atoms): 6 s each on 16 vCPUs (AMD EPYC, Intel Xeon).", "HSE06 band edges of a bulk crystal in our DFT code, 2 runs (4 to 6 atoms): 5 to 26 s each on 16 vCPUs (AMD EPYC, Intel Xeon).", "r²SCAN+rVV10 relaxation of a slab in our DFT code, 3 runs (72 to 216 atoms): 66 to 1,042 s each on 16 vCPUs (AMD EPYC).", "r²SCAN+rVV10 single point of a slab in our DFT code, 3 runs (72 to 216 atoms): 100 to 626 s each on 16 vCPUs (AMD EPYC)."]}